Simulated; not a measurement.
{"material": "C2/m AlNbO₄(001) on P4mm PbTiO₃(100)", "family": "junctions of semiconductors and insulators", "design": {"substrate": "PbTiO3", "film": "AlNbO4", "fit": 1}, "method": "One abrupt interface between two stoichiometric slabs in vacuum, at 0 K, with the film strained to the substrate. Indices are on the axes of each space group's standard setting. Each crystal was relaxed beforehand in r²SCAN+rVV10 in VASP. The learned potential PET-MAD ranked its faces and endings, and with D3 chose the arrangement, and but for magnetic metals and some other magnets set the film's thinning and inner displacements and each slab's far face, which DFT holds as they are. r²SCAN+rVV10 in our DFT code (PAW, 480 eV, dipole correction) relaxed up to 6 Å on each side of the interface, and the same atoms of each slab alone, for up to three pairs of endings. The values are those of the pair with the highest work of separation less the cost of its two cuts, which is the potential's less what the bare slabs gain in DFT. Band edges are those of the unstrained bulk crystals in HSE06, plus any spin–orbit shift from r²SCAN in VASP, lined up by the atoms' potentials in each slab's middle, and followed to the interface along any field there.", "check_against_measurements": {"summary": "The valence offsets were compared with published measurements on 103 pairs, whatever face was measured, and the conduction offsets on 40, many of them derived from measured gaps. They were 0.91 and 0.93 eV off (root mean square). Half of the valence offsets were within 0.38 eV, but 19 missed by over 1 eV, and the worst by 3.9 eV. Sorted afterwards, those with a face that is said to be made neutral by a partly filled plane, or with a warning of a field, did no better than predicting no change, and those with a gap of over 6 eV were about 1.2 eV off. The work and the dipole are unchecked. About a fifth of the library was added after this comparison: most of its magnets, ordered alloys and semimetals, every crystal of over 24 atoms, and those with Pr, Nd or a noble gas.", "properties": {"valence offset": {"bar": "missed, with a mean error in a change of 0.92 eV, against a bar of 0.35 and 1.76 for predicting no change", "least_change_taken_as_resolved": "0.95 eV"}, "conduction offset": {"bar": "missed, with a mean error in a change of 0.70 eV, against a bar of 0.35 and 1.42 for predicting no change", "least_change_taken_as_resolved": "0.95 eV"}}}, "known_limit": "Our DFT code often warns that a k-mesh, which is shifted off Γ, lacks the crystal's symmetry. For 107 bulk crystals with that warning, the HSE06 gaps were within 0.1 eV of VASP's. Its effect on the slabs is untested.", "warnings": ["Nothing tests how far the two crystals would react in time, or whether this interface could be grown. Other faces, endings or oxygen contents can give very different values."], "substrate": {"formula": "PbTiO3", "space_group": "P4mm", "lattice_lengths_A": [3.895, 3.895, 4.133], "face": "(100)", "cells_in_the_ending": 1, "outer_planes_before_relaxing": "TiO₂, PbO at 1.9 Å", "on_the_relaxed_bare_face": "each element's outermost atom lies at a depth of 0.0 Å for O, 0.2 Å for Ti and 1.8 Å for Pb", "hse06_gap_eV": 2.86, "r2scan_rvv10_gap_without_spin_orbit_coupling_eV": 2.0, "spin_orbit_coupling_included": true, "bare_ionisation_energy_eV": 6.13, "bare_electron_affinity_eV": 3.27}, "film": {"formula": "AlNbO4", "space_group": "C2/m", "lattice_lengths_A": [12.107, 3.755, 6.469], "face": "(001)", "cells_in_the_ending": 1, "outer_planes_before_relaxing": "AlO₂, NbO at 0.5 Å, O at 2.1 Å, O at 2.4 Å", "on_the_relaxed_bare_face": "each element's outermost atom lies at a depth of 0.0 Å for O, 0.3 Å for Al and 0.6 Å for Nb", "note": "The lattice lengths are the unstrained crystal's, and the bare levels the strained film's.", "hse06_gap_eV": 5.12, "r2scan_rvv10_gap_without_spin_orbit_coupling_eV": 4.04, "spin_orbit_coupling_included": true, "bare_ionisation_energy_eV": 8.33, "bare_electron_affinity_eV": 3.21}, "fit": "2 cells of AlNbO₄(001) on 3 of PbTiO₃(100), with [010] along [010], in 48.3 Å² and 147 atoms; the film is strained by +3.7% and +2.4% in the plane and −1.4% along its normal", "values": {"valence_offset_eV": -1.31, "conduction_offset_eV": 0.95, "work_of_separation_J_per_m2": 2.07, "shortest_distance_across_A": 1.92, "interface_dipole_eV": 0.89, "alignment": "straddling (type I), with the lower conduction edge in PbTiO₃ and the higher valence edge in PbTiO₃"}, "standard_errors": {}, "definitions": {"valence_offset_eV": "The film's valence edge less the substrate's.", "conduction_offset_eV": "The film's conduction edge less the substrate's.", "work_of_separation_J_per_m2": "The energy to part the interface into two relaxed slabs, with the film still strained.", "shortest_distance_across_A": "The shortest distance between an atom of the substrate and one of the film.", "interface_dipole_eV": "How far joining raises the film's levels against the substrate's, from where a common vacuum level puts them."}, "search": ["the learned potential PET-MAD, with D3's dispersion, relaxed 32 placings of 2 pairs of endings, and has a work of separation of 2.08 J/m² for this one", "PbTiO₃ ends, before relaxing and in one cell of its face, in TiO₂, PbO at 1.9 Å", "AlNbO₄ ends, before relaxing and in one cell of its face, in AlO₂, NbO at 0.5 Å, O at 2.1 Å, O at 2.4 Å"], "other_endings": ["in the same DFT with PbTiO₃ ending in PbO, TiO₂ at 1.9 Å, which ranks 1.30 J/m² behind: valence offset −1.93 eV, conduction offset +0.32 eV, dipole +1.26 eV and work of separation 0.77 J/m², with a bare ionisation energy of 5.13 eV for PbTiO₃ and Al–O nearest across (its joined cell's furthest atom, of Pb, moved 0.33 Å)"], "bonding": "shortest distance across 1.92 Å (Al–O, the film's atom first); contacts within 1.17 times their covalent radii and 0.7 Å of both atoms' shortest: Al–O 4.1 per nm² at 1.92–1.94 Å, O–Ti 6.2 per nm² at 1.99–2.10 Å, Nb–O 4.1 per nm² at 2.33–2.41 Å", "structure": {"cell_A": [[3.895, 0.0, 0.0], [0.0, 12.399, 0.0], [0.0, 0.0, 50.4]], "symbols": "Pb O Ti O O Pb O Ti O O Pb O Ti O O Pb O Ti O O Pb O Ti O O Pb O Ti O O Pb O Ti O O Pb O Ti O O Pb O Ti O O Pb O Ti O O Pb O Ti O O Pb O Ti O O Pb O Ti O O Pb O Ti O O Pb O Ti O O O O Al O Nb O O Nb O Al O O O O Al O Nb O O Nb O Al O O O O Al O Nb O O Nb O Al O O O O Al O Nb O O Nb O Al O O O O Al O Nb O O Nb O Al O O O O Al O Nb O O Nb O Al O O", "substrate_atoms": 75, "positions_from_the_learned_potential_A": [[0.01, 12.23, 7.25], [1.95, 2.58, 7.24], [1.95, 2.21, 9.08], [1.94, 0.44, 9.1], [3.89, 2.58, 9.11], [0.01, 12.38, 11.11], [1.94, 2.56, 11.09], [1.95, 2.23, 13.02], [1.95, 0.44, 13.02], [0.0, 2.54, 13.02], [0.0, 0.02, 14.97], [1.95, 2.54, 14.97], [1.95, 2.23, 16.92], [1.95, 0.44, 16.92], [0.0, 2.54, 16.92], [0.0, 0.02, 18.86], [1.95, 2.54, 18.86], [1.96, 2.17, 20.78], [1.95, 0.42, 20.8], [0.0, 2.55, 20.77], [0.05, 0.13, 23.24], [1.93, 2.6, 22.68], [2.08, 2.47, 24.62], [1.95, 0.61, 24.86], [3.89, 2.57, 24.47], [0.01, 3.96, 7.25], [1.95, 6.71, 7.24], [1.95, 6.35, 9.08], [1.94, 4.57, 9.1], [3.89, 6.71, 9.11], [0.01, 4.12, 11.11], [1.94, 6.69, 11.09], [1.95, 6.36, 13.02], [1.95, 4.58, 13.02], [0.0, 6.68, 13.02], [0.0, 4.15, 14.97], [1.95, 6.68, 14.97], [1.95, 6.36, 16.92], [1.95, 4.58, 16.92], [0.0, 6.68, 16.92], [0.0, 4.15, 18.86], [1.95, 6.68, 18.86], [1.95, 6.36, 20.78], [1.94, 4.6, 20.74], [3.89, 6.69, 20.8], [0.05, 4.17, 22.65], [1.94, 6.54, 22.76], [1.95, 6.37, 24.64], [1.94, 4.54, 24.8], [3.89, 6.65, 24.9], [0.01, 8.09, 7.25], [1.95, 10.85, 7.24], [1.95, 10.48, 9.08], [1.94, 8.7, 9.1], [3.89, 10.84, 9.11], [0.01, 8.25, 11.11], [1.94, 10.82, 11.09], [1.95, 10.5, 13.02], [1.95, 8.71, 13.02], [0.0, 10.81, 13.02], [0.0, 8.28, 14.97], [1.95, 10.81, 14.97], [1.95, 10.5, 16.92], [1.95, 8.71, 16.92], [0.0, 10.81, 16.92], [0.0, 8.28, 18.86], [1.95, 10.81, 18.86], [1.96, 10.56, 20.84], [1.95, 8.75, 20.88], [3.89, 10.79, 20.81], [0.02, 8.33, 22.71], [1.94, 10.82, 22.83], [1.96, 10.28, 24.62], [1.95, 8.55, 24.48], [0.0, 10.64, 24.75], [1.94, 10.85, 43.16], [3.89, 0.78, 43.09], [1.93, 0.32, 42.84], [1.94, 2.33, 42.94], [1.94, 9.06, 42.6], [1.94, 0.22, 41.06], [1.94, 9.15, 40.81], [1.94, 0.31, 39.27], [3.89, 0.83, 39.11], [1.94, 9.0, 38.97], [1.94, 2.44, 38.75], [1.94, 10.89, 38.76], [1.94, 0.45, 37.04], [1.94, 8.93, 37.04], [1.94, 2.35, 36.83], [3.89, 10.54, 36.66], [1.94, 11.04, 36.48], [1.94, 2.19, 35.02], [1.94, 11.19, 34.69], [1.94, 2.33, 33.23], [1.94, 9.04, 33.06], [1.94, 11.02, 32.88], [3.89, 10.65, 32.67], [1.94, 0.53, 32.67], [1.94, 2.48, 30.93], [1.94, 10.95, 30.97], [3.89, 10.59, 30.77], [3.89, 0.17, 30.61], [1.94, 0.66, 30.4], [3.89, 10.46, 28.95], [1.94, 0.67, 28.6], [3.89, 10.54, 27.17], [1.94, 10.89, 26.62], [1.92, 0.57, 26.78], [3.89, 0.16, 26.81], [3.89, 8.74, 26.75], [3.88, 4.65, 43.16], [1.94, 6.98, 43.09], [3.88, 6.52, 42.84], [3.89, 8.53, 42.94], [3.88, 2.86, 42.6], [3.89, 6.42, 41.06], [3.88, 2.95, 40.81], [3.89, 6.51, 39.27], [1.94, 7.03, 39.11], [3.89, 2.8, 38.97], [3.89, 8.64, 38.75], [3.89, 4.69, 38.76], [3.89, 6.65, 37.04], [3.89, 2.73, 37.04], [3.89, 8.55, 36.83], [1.94, 4.34, 36.66], [3.89, 4.85, 36.48], [3.89, 8.39, 35.02], [3.89, 4.99, 34.69], [3.89, 8.53, 33.23], [3.89, 2.84, 33.06], [3.89, 4.82, 32.88], [1.94, 4.45, 32.67], [3.89, 6.73, 32.67], [3.89, 8.68, 30.95], [3.89, 4.74, 30.97], [1.94, 4.38, 30.76], [1.94, 6.35, 30.6], [3.89, 6.86, 30.43], [1.93, 4.24, 28.92], [3.89, 6.92, 28.64], [1.92, 4.38, 27.15], [3.88, 4.84, 26.95], [3.88, 6.91, 26.82], [1.94, 6.5, 26.65], [1.93, 2.53, 26.6]], "relaxed_positions_A": [[0.01, 12.23, 7.25], [1.95, 2.58, 7.24], [1.95, 2.21, 9.08], [1.94, 0.44, 9.1], [3.89, 2.58, 9.11], [0.01, 12.38, 11.11], [1.94, 2.56, 11.09], [1.95, 2.23, 13.02], [1.95, 0.44, 13.02], [0.0, 2.54, 13.02], [0.0, 0.02, 14.97], [1.95, 2.54, 14.97], [1.95, 2.23, 16.92], [1.95, 0.44, 16.92], [0.0, 2.54, 16.92], [0.0, 0.02, 18.86], [1.95, 2.54, 18.86], [1.95, 2.17, 20.78], [1.95, 0.41, 20.8], [-0.0, 2.55, 20.78], [0.04, 0.13, 23.2], [1.93, 2.59, 22.69], [2.06, 2.47, 24.62], [1.95, 0.6, 24.86], [3.89, 2.56, 24.47], [0.01, 3.96, 7.25], [1.95, 6.71, 7.24], [1.95, 6.35, 9.08], [1.94, 4.57, 9.1], [3.89, 6.71, 9.11], [0.01, 4.12, 11.11], [1.94, 6.69, 11.09], [1.95, 6.36, 13.02], [1.95, 4.58, 13.02], [0.0, 6.68, 13.02], [0.0, 4.15, 14.97], [1.95, 6.68, 14.97], [1.95, 6.36, 16.92], [1.95, 4.58, 16.92], [0.0, 6.68, 16.92], [0.0, 4.15, 18.86], [1.95, 6.68, 18.86], [1.95, 6.36, 20.78], [1.95, 4.59, 20.75], [3.89, 6.68, 20.8], [0.04, 4.16, 22.66], [1.94, 6.53, 22.76], [1.95, 6.38, 24.63], [1.94, 4.54, 24.82], [3.89, 6.65, 24.91], [0.01, 8.09, 7.25], [1.95, 10.85, 7.24], [1.95, 10.48, 9.08], [1.94, 8.7, 9.1], [3.89, 10.84, 9.11], [0.01, 8.25, 11.11], [1.94, 10.82, 11.09], [1.95, 10.5, 13.02], [1.95, 8.71, 13.02], [0.0, 10.81, 13.02], [0.0, 8.28, 14.97], [1.95, 10.81, 14.97], [1.95, 10.5, 16.92], [1.95, 8.71, 16.92], [0.0, 10.81, 16.92], [0.0, 8.28, 18.86], [1.95, 10.81, 18.86], [1.96, 10.57, 20.83], [1.95, 8.75, 20.89], [3.89, 10.78, 20.82], [0.01, 8.35, 22.69], [1.94, 10.84, 22.84], [1.95, 10.29, 24.63], [1.94, 8.56, 24.47], [0.0, 10.64, 24.77], [1.93, 10.85, 43.17], [3.88, 0.78, 43.09], [1.93, 0.32, 42.84], [1.93, 2.33, 42.94], [1.93, 9.06, 42.6], [1.94, 0.22, 41.06], [1.93, 9.15, 40.81], [1.94, 0.31, 39.28], [3.89, 0.83, 39.11], [1.94, 9.0, 38.97], [1.94, 2.44, 38.75], [1.94, 10.89, 38.76], [1.94, 0.45, 37.04], [1.94, 8.93, 37.04], [1.94, 2.35, 36.83], [3.89, 10.54, 36.66], [1.94, 11.04, 36.48], [1.94, 2.19, 35.02], [1.94, 11.18, 34.69], [1.94, 2.33, 33.23], [1.94, 9.04, 33.06], [1.94, 11.02, 32.88], [3.88, 10.65, 32.67], [1.94, 0.53, 32.67], [1.94, 2.48, 30.94], [1.94, 10.95, 30.97], [3.89, 10.59, 30.77], [3.89, 0.17, 30.61], [1.94, 0.66, 30.41], [3.89, 10.47, 28.96], [1.94, 0.68, 28.61], [3.89, 10.54, 27.17], [1.94, 10.89, 26.64], [1.92, 0.57, 26.78], [3.88, 0.16, 26.83], [3.88, 8.74, 26.75], [3.88, 4.65, 43.17], [1.94, 6.98, 43.09], [3.88, 6.52, 42.84], [3.88, 8.53, 42.94], [3.88, 2.86, 42.6], [3.88, 6.42, 41.06], [3.88, 2.95, 40.81], [3.89, 6.51, 39.28], [1.94, 7.03, 39.11], [3.89, 2.8, 38.97], [3.88, 8.63, 38.75], [3.89, 4.69, 38.76], [3.89, 6.65, 37.04], [3.89, 2.73, 37.04], [3.88, 8.55, 36.83], [1.94, 4.34, 36.66], [3.89, 4.84, 36.48], [3.89, 8.39, 35.02], [3.88, 4.99, 34.69], [3.89, 8.53, 33.23], [3.89, 2.84, 33.06], [3.89, 4.82, 32.88], [1.94, 4.45, 32.67], [3.89, 6.73, 32.67], [3.89, 8.68, 30.96], [3.88, 4.74, 30.97], [1.94, 4.38, 30.76], [1.94, 6.35, 30.6], [3.89, 6.86, 30.43], [1.93, 4.25, 28.92], [3.89, 6.92, 28.64], [1.92, 4.39, 27.14], [3.88, 4.86, 26.96], [3.88, 6.92, 26.82], [1.93, 6.51, 26.66], [1.93, 2.53, 26.61]], "largest_force_eV_per_A": 0.023}, "notes_on_the_results": {"warnings": ["In the slab of AlNbO₄, the elements' potentials have shifted from the bulk's by amounts that differ by 0.28 eV, and their mean places its edges."]}, "run_times": ["structure search with the learned potential PET-MAD and D3 (147 atoms): 311 s on 16 vCPUs (Intel Xeon).", "r²SCAN+rVV10 potentials and edges of a bulk crystal in our DFT code, 2 runs (5 to 12 atoms): 4 to 6 s each on 16 vCPUs (AMD EPYC).", "HSE06 band edges of a bulk crystal in our DFT code, 2 runs (5 to 12 atoms): 10 s each on 16 vCPUs (AMD EPYC).", "r²SCAN+rVV10 relaxation of a slab in our DFT code, 5 runs (72 to 147 atoms): 43 to 935 s each on 16 vCPUs (AMD EPYC, Intel Xeon).", "r²SCAN+rVV10 single point of a slab in our DFT code, 5 runs (72 to 147 atoms): 25 to 194 s each on 16 vCPUs (AMD EPYC, Intel Xeon)."]}